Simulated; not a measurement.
{"property": "structure and energy of a dislocation's core", "host": "AlN", "host_structure": "wurtzite", "dislocation": "threading screw (c-type) dislocation", "burgers_vector": "[0001], 4.98 Å long", "line": "[0001]", "form": "a bonding from a further search", "series": "The threading screw (c-type) dislocation by host and by form, and the dislocations of AlN.", "cell": "A periodic cell of 672 atoms, 10.0 Å long along the line, has two straight dislocations of opposite sign. Each lies 19 Å from the nearest other, and the cell was strained to cancel its mean stress, except along the line.", "method": "Plane-wave PAW DFT, at 0 K, with no vibrations or spin–orbit coupling. Every run has a cutoff of 330 eV (the middle of its fade, and below the program's default for many elements) and Gaussian smearing of 0.01 eV. r²SCAN relaxed the structures, at its own lattice. The values in HSE06 and a dielectric-dependent r²SCAN hybrid (23.6% exact exchange, which is 1/ε∞ in r²SCAN) are single points on those. Each supercell's energy follows the DFT code's search for lower electronic states, magnetic ones included. Forces are under 0.005 eV/Å on a 1×1×1 k-mesh that is shifted by a quarter step. The final energies and bands are on Γ-centred meshes, of 1×1×4 in r²SCAN, and 1×1×2 in HSE06 and the dielectric-dependent r²SCAN hybrid.", "search": "Classical potentials, fitted to other crystals of this sort or to this one, relaxed 2378 starts from elasticity, some after heating. DFT relaxed 4 of their low or well-known forms. It also relaxed 2 from further searches in this crystal or its relatives, by DFT or with a potential's help. The learned potential PET-MAD then relaxed 320 random leaps from the lowest, and DFT relaxed 2 of its other forms. Only neutral, stoichiometric cells of this period were tried.", "definition": "Energies are for each Å of one dislocation, as the mean of the two. The excess is over the same atoms in the perfect crystal, and depends on this cell. The core's energy is that less the array's anisotropic elastic energy, such that a lone dipole of width d along x has 2 E_core + 2 K ln(d/b). So it depends on the choice of b as the core's radius. The excess volume is the cell's over the crystal's for the same atoms, at the crystal's length along the line. It includes the change that would cancel the relaxation's leftover stress, by linear elasticity. Forms are compared by the core's energy, with r²SCAN's elastic energies in every method.", "known_errors": "This kind of calculation missed its check against measurements. Only 4 of 11 HSE06 level depths were within a factor of 1.5 (median error 61%), and those of partials in CdTe, ZnSe and GaN, which charge each other in these cells, were 680–850% too deep. r²SCAN matched 9 of 11 imaged forms, no better than guessing, missing AlN's edge and GaN's mixed core. Two spacings in CdTe were 1% and 11% too wide. Energies and bond lengths are unchecked. For the lowest forms of 12 partials and Lomer dislocations, a cell with 1.8 times the atoms changed the core's energy by 0.005 eV/Å (2%) on average, and the array's HSE06 gap by 0.05 eV (5%). Split and metallic cores can change several times as much. In 19 random cases, twice as many leaps from another seed found a lower form twice, by up to 0.015 eV/Å (4%), and once missed the first search's, by 0.07 eV/Å (12%). In 58 tests of r²SCAN, PBEsol and RPBE on small cells, these settings gave forces within 0.5% of those at 600 eV with the default cores.", "excess_energy_eV_per_ang": {"r²SCAN": 4.407, "HSE06": 4.371, "dielectric-dependent r²SCAN hybrid": 4.556}, "agreement": "They span 0.185 eV/Å, or 4% of their mean size.", "in_r²SCAN": {"core_energy_eV_per_ang": 3.321, "elastic_energy_eV_per_ang": 1.086, "prefactor_K_eV_per_ang": 1.522, "excess_volume_ang3_per_ang": 0.7, "crystal": {"lattice_ang": {"a": 3.107, "c": 4.978}, "stiffness_GPa": {"C11": 409, "C12": 138, "C13": 106, "C33": 385, "C44": 124}}}, "forms": {"energy_over_r²SCAN's_lowest_form_eV_per_ang": {"a bonding from a further search": {"r²SCAN": 0.0, "HSE06": 0.0, "dielectric-dependent r²SCAN hybrid": 0.0}, "double 6 ring, with bonds between like atoms (rings as seen along the line)": {"r²SCAN": 0.289, "HSE06": 0.242, "dielectric-dependent r²SCAN hybrid": 0.287}, "another bonding, which relaxed from the start 'single 6 ring' (rings as seen along the line)": {"r²SCAN": 0.362, "HSE06": 0.374, "dielectric-dependent r²SCAN hybrid": 0.385}}, "agreement": "No method puts another form more than 0.005 eV/Å below r²SCAN's lowest.", "starts_that_gave_no_form_of_their_own": {"double 6 ring, with its middle columns unbonded": "It became another, higher form."}}, "Kohn_Sham_levels": {"about": "In eV above the perfect crystal's valence edge, as the potential at the atoms farthest from the cores places it, and at the mesh's k-points. They include the shifts from the array's strain. Where has_gap is false, bands overlap or are partly filled. bands has up to four filled and four empty ones that reach into the gap (in a magnetic cell each is one spin's), each as its lowest and highest level, its filling, and at its end nearest mid-gap its shares within 2.3 bonds of each core (where an even spread gives 0.08).", "r²SCAN": {"crystal's_gap": 4.91, "highest_filled_level": 1.03, "lowest_empty_level": 3.78, "has_gap": true}, "HSE06": {"crystal's_gap": 5.59, "highest_filled_level": 0.96, "lowest_empty_level": 4.46, "has_gap": true, "bands": [[0.74, 0.88, 1.0, 0.0, 0.91], [0.74, 0.88, 1.0, 0.91, 0.0], [0.74, 0.96, 1.0, 0.66, 0.25], [0.75, 0.96, 1.0, 0.25, 0.65], [4.46, 4.88, 0.0, 0.45, 0.36], [4.51, 4.88, 0.0, 0.39, 0.48], [4.89, 5.28, 0.0, 0.15, 0.78], [4.89, 5.29, 0.0, 0.08, 0.85]]}, "dielectric-dependent r²SCAN hybrid": {"crystal's_gap": 6.64, "highest_filled_level": 0.98, "lowest_empty_level": 5.44, "has_gap": true}}, "structure_in_r²SCAN": {"about": "z is along the line, and y normal to {1-100}. The atoms nearest to a core are given as element, x, y and z in Å from its middle, and Löwdin charge in e (less the cell's mean). Atoms count as bonded within 1.2 times the crystal's bond, and like ones that share no unlike neighbour within 1.22 times their covalent radii's sum and 1.4 bonds (1.5 if both lack a neighbour).", "cell_ang": [[17.06, -18.87, 2.49], [20.21, 18.87, -2.49], [0.0, 0.0, 9.96]], "one of the two cores": {"period_ang": 9.96, "in_9.96_ang_of_line": {"rings_of_3_4_5_or_7_atoms": {"4": 4}, "atoms_without_their_four_usual_neighbours": {"Al bonded to 3 N": 4, "N bonded to 3 Al": 4}}, "shortest_and_longest_bonds_ang": {"Al–N": [1.75, 2.12]}, "least_and_greatest_bond_angle_deg": [82, 162], "least_and_greatest_Voronoi_volume_percent_over_the_crystal's": [-10.1, 24.5], "atoms": ["Al 0.45 -0.72 7.25 1.04", "Al -0.45 0.72 2.27 1.04", "N -0.16 -1.00 2.50 -1.02", "N 0.16 1.00 7.48 -1.02", "N 0.15 -1.37 8.84 -1.07", "N -0.15 1.37 3.86 -1.07", "Al -0.07 -1.50 0.74 1.06", "Al 0.07 1.50 5.72 1.06", "Al 1.34 -1.76 4.33 1.09", "Al -1.34 1.77 9.31 1.09", "N 1.56 -1.74 6.27 -1.02", "N -1.56 1.74 1.29 -1.02", "N -1.42 -1.86 4.97 -1.03", "N 1.43 1.86 9.95 -1.03", "Al -1.64 -1.85 3.11 1.05", "Al 1.64 1.85 8.09 1.05", "Al -1.61 -1.96 8.36 1.04", "Al 1.61 1.96 3.38 1.04", "N 1.75 -1.96 1.10 -1.06", "N -1.74 1.96 6.08 -1.06", "N -1.79 -2.08 0.24 -1.09", "N 1.79 2.08 5.22 -1.09", "Al 1.83 -2.05 9.25 1.05", "Al -1.83 2.05 4.27 1.05", "N 3.00 -0.86 4.16 -1.02", "N -3.00 0.87 9.14 -1.02", "N -2.98 -0.98 7.15 -1.01", "N 2.98 0.98 2.18 -1.01", "Al -3.00 -0.92 5.24 1.03", "Al 3.00 0.92 0.26 1.03", "Al -3.01 0.94 7.22 1.05", "Al 3.01 -0.94 2.25 1.05", "N -3.18 -0.94 2.17 -1.06", "N 3.18 0.94 7.15 -1.06", "Al -3.19 -0.93 0.31 1.05", "Al 3.19 0.93 5.28 1.05", "N -3.21 0.87 4.13 -1.04", "N 3.21 -0.87 9.10 -1.04", "Al 3.24 -0.89 7.26 1.02", "Al -3.24 0.89 2.28 1.02"]}}, "run_times": ["r²SCAN relaxations of a clean dipole's atoms and cell, in the DFT code, 6 runs (672 atoms): 1,152 to 1,855 s each on 16 vCPUs (AMD EPYC).", "r²SCAN single point of a clean dipole, with a search for lower electronic states, in the DFT code (672 atoms): 23 s on one H100.", "HSE06 single point of a clean dipole, with a search for lower electronic states, in the DFT code (672 atoms): 38 s on one H200.", "dielectric-dependent r²SCAN hybrid single point of a clean dipole, with a search for lower electronic states, in the DFT code (672 atoms): 47 s on one H200.", "a search for other forms of the cores, with the learned potential PET-MAD, 2 runs (672 atoms): 1,500 to 1,821 s each on 16 vCPUs (AMD EPYC).", "r²SCAN single point of the perfect supercell, with a search for lower electronic states, in the DFT code (672 atoms): 19 s on one H200.", "HSE06 single point of the perfect supercell, with a search for lower electronic states, in the DFT code (672 atoms): 34 s on one H200.", "dielectric-dependent r²SCAN hybrid single point of the perfect supercell, with a search for lower electronic states, in the DFT code (672 atoms): 41 s on one H200."]}